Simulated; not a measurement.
{"material": "P6₃/mmc Ta₂AlC(0001) on P-4m2 Si₃Ge(112) [diamond structure (110)]", "family": "metals on semiconductors and insulators", "design": {"substrate": "Si3Ge", "film": "Ta2AlC", "fit": 1}, "method": "One abrupt interface between two stoichiometric slabs in vacuum, at 0 K, with the film strained to the substrate. Indices are on the axes of each space group's standard setting. Each crystal was relaxed beforehand in r²SCAN+rVV10 in VASP. The learned potential PET-MAD ranked its faces and endings, and with D3 chose the arrangement, and but for magnetic metals and some other magnets set the film's thinning and inner displacements and each slab's far face, which DFT holds as they are. r²SCAN+rVV10 in our DFT code (PAW, 480 eV, dipole correction) relaxed up to 6 Å on each side of the interface, and the same atoms of each slab alone, for up to three pairs of endings. The values are those of the pair with the highest work of separation less the cost of its two cuts, which is the potential's less what the bare slabs gain in DFT. Band edges are those of the unstrained bulk crystals in HSE06, plus any spin–orbit shift from r²SCAN in VASP, lined up by the atoms' potentials in each slab's middle, and followed to the interface along any field there.", "check_against_measurements": {"summary": "The barriers were compared with published measurements on 249 pairs, whatever face was measured and with a pair's two barriers related by its measured gap, and were 0.45 eV off for electrons and 0.53 for holes (root mean square), with the largest misses on wide gaps. Their differences between two substrates under one metal beat predicting none, though for electrons only narrowly without the gaps of over 5 eV, but those between two metals on one substrate didn't: they were 0.44 eV off against 0.38, though 70% of those measured at 0.2 eV or more had the right sign. The works were compared with those of 62 pairs, mostly from liquid drops on ceramics or glass and then raised by 28% (the median by which the solid metals' calculated surface energies exceed their liquids' measured surface tensions), and were 0.76 J/m² too high on average, most of all on nitrides, SiC and diamond, and their differences were worse than predicting none (1.04 against 0.54 J/m²). The dipole is unchecked. Where two metals' barriers were calculated to differ by 0.65 eV or more, the measured difference was typically a third of that, so a ranking of metals is the calculation's, and may not hold in real contacts. The 25 electron barriers that were calculated at 0.6 eV or less, with 1.5 eV or more for holes, were 0.5 eV too low on average. About a fifth of the library was added after this comparison: most of its magnets, ordered alloys and semimetals, every crystal of over 24 atoms, and those with Pr, Nd or a noble gas. Eleven electron barriers with those metals, seven of them Cr's, were then 0.77 eV off, or 0.43 without Cr on BN, which was 2.2 eV too low. Three more were stopped unfinished.", "properties": {"electron barrier": {"bar": "missed, with an error in a change of substrate of 0.63 eV, against a bar of 0.40 and 1.31 for predicting no change", "least_change_taken_as_resolved": "0.65 eV"}, "hole barrier": {"bar": "missed, with an error in a change of substrate of 0.80 eV, against a bar of 0.40 and 1.71 for predicting no change", "least_change_taken_as_resolved": "0.8 eV"}}, "failed": {"a barrier's change between two metals on one substrate": "an error of 0.44 eV, against a bar of 0.40 and 0.38 for predicting no change", "work of separation": "an error in a change of 1.04 J/m², against a bar of 0.45 and 0.54 for predicting no change"}}, "known_limit": "Against measurements of liquid metals on crystals with a gap, this method's works of separation did worse than predicting no change. They are those of ideal, clean faces, and can be many times the measured ones, above all on diamond, SiC and nitrides.", "warnings": ["Si₃Ge is a small ordered cell, which stands for a crystal whose mixed atoms are usually disordered. Its gap and band edges may differ from a random one's by a few tenths of an eV.", "Nothing tests how far the two crystals would react in time, or whether this interface could be grown. Other faces, endings or oxygen contents can give very different values."], "caution": "Some of these results are doubtful; see the notes after them.", "substrate": {"formula": "Si3Ge", "space_group": "P-4m2", "lattice_lengths_A": [3.868, 3.868, 5.496], "face": "(112)", "cells_in_the_ending": 1, "outer_planes_before_relaxing": "Si₃Ge, Si₃Ge at 2.0 Å", "on_the_relaxed_bare_face": "each element's outermost atom lies at a depth of 0.0 Å for Ge and 0.3 Å for Si", "hse06_gap_eV": 0.82, "r2scan_rvv10_gap_without_spin_orbit_coupling_eV": 0.47, "spin_orbit_coupling_included": true, "bare_ionisation_energy_eV": 5.24, "bare_electron_affinity_eV": 4.42}, "film": {"formula": "Ta2AlC", "space_group": "P6_3/mmc", "lattice_lengths_A": [3.068, 3.068, 13.912], "face": "(0001)", "cells_in_the_ending": 1, "outer_planes_before_relaxing": "Ta, C at 1.3 Å, Ta at 2.5 Å", "on_the_relaxed_bare_face": "each element's outermost atom lies at a depth of 0.0 Å for Ta, 1.2 Å for C and 4.6 Å for Al", "note": "The lattice lengths are the unstrained crystal's, and the bare levels the strained film's.", "bare_work_function_eV": 5.07}, "fit": "10 cells of Ta₂AlC(0001) on 2 of Si₃Ge(112), with [1-100] along [1-10], in 84.8 Å² and 184 atoms; the film is strained by +2.9% and +1.1% in the plane and −1.5% along its normal", "values": {"electron_barrier_eV": 0.32, "hole_barrier_eV": 0.51, "work_of_separation_J_per_m2": 4.12, "shortest_distance_across_A": 2.54, "interface_dipole_eV": 0.34}, "standard_errors": {}, "definitions": {"electron_barrier_eV": "The substrate's conduction edge less the Fermi level.", "hole_barrier_eV": "The Fermi level less the substrate's valence edge.", "work_of_separation_J_per_m2": "The energy to part the interface into two relaxed slabs, with the film still strained.", "shortest_distance_across_A": "The shortest distance between an atom of the substrate and one of the film.", "interface_dipole_eV": "How far joining raises the film's levels against the substrate's, from where a common vacuum level puts them."}, "search": ["the learned potential PET-MAD, with D3's dispersion, relaxed 32 placings of 2 pairs of endings, and has a work of separation of 4.18 J/m² for this one", "Si₃Ge ends, before relaxing and in one cell of its face, in Si₃Ge, Si₃Ge at 2.0 Å", "Ta₂AlC ends, before relaxing and in one cell of its face, in Ta, C at 1.3 Å, Ta at 2.5 Å", "Si₃Ge's indices are on its ordered cell's axes, and its (112) is the (110) face of its parent diamond structure", "the far face of Si₃Ge, away from the interface, is capped with hydrogen, which the count of atoms includes"], "other_endings": [], "bonding": "shortest distance across 2.54 Å (Ta–Ge, the film's atom first); contacts within 1.17 times their covalent radii and 0.7 Å of both atoms' shortest: Ta–Ge 7.1 per nm² at 2.54–3.10 Å, Ta–Si 21.2 per nm² at 2.57–2.99 Å", "structure": {"cell_A": [[5.47, 0.0, 0.0], [0.0, 15.509, 0.0], [0.0, 0.0, 50.4]], "symbols": "Si Ge Si Si Si Ge Si Si Si Ge Si Si Si Ge Si Si Si Ge Si Si Si Ge Si Si Si Ge Si Si Si Ge Si Si Si Ge Si Si Si Ge Si Si Si Ge Si Si Si Ge Si Si H H H H Si Ge Si Si Si Ge Si Si Si Ge Si Si Si Ge Si Si Si Ge Si Si Si Ge Si Si Si Ge Si Si Si Ge Si Si Si Ge Si Si Si Ge Si Si Si Ge Si Si Si Ge Si Si H H H H Al Ta C Ta Al Ta C Ta Al Ta C Ta Al Ta C Ta Al Ta C Ta Al Ta C Ta Al Ta C Ta Al Ta C Ta Al Ta C Ta Al Ta C Ta Al Ta C Ta Al Ta C Ta Al Ta C Ta Al Ta C Ta Al Ta C Ta Al Ta C Ta Al Ta C Ta Al Ta C Ta Al Ta C Ta Al Ta C Ta", "substrate_atoms": 104, "positions_from_the_learned_potential_A": [[1.41, 3.8, 8.31], [2.72, 5.78, 8.33], [2.72, 1.87, 8.35], [1.35, 7.72, 8.35], [4.11, 1.85, 10.23], [0.01, 3.82, 10.24], [5.47, 7.69, 10.26], [4.1, 5.77, 10.27], [1.37, 7.66, 12.17], [2.73, 1.87, 12.19], [2.74, 5.75, 12.19], [1.37, 3.84, 12.21], [4.1, 5.72, 14.1], [0.0, 7.68, 14.12], [0.0, 3.8, 14.12], [4.1, 1.89, 14.14], [1.37, 3.79, 16.04], [2.74, 5.75, 16.06], [2.74, 1.88, 16.06], [1.37, 7.71, 16.08], [4.1, 1.86, 17.98], [0.0, 3.82, 18.0], [0.0, 7.7, 18.0], [4.1, 5.78, 18.02], [1.37, 7.69, 19.92], [2.74, 1.89, 19.94], [2.74, 5.77, 19.94], [1.37, 3.85, 19.96], [4.1, 5.76, 21.86], [0.0, 7.72, 21.88], [0.0, 3.84, 21.88], [4.1, 1.92, 21.9], [1.37, 3.83, 23.8], [2.74, 5.79, 23.82], [2.74, 1.91, 23.82], [1.37, 7.75, 23.83], [4.05, 1.87, 25.76], [5.34, 3.85, 25.68], [5.46, 7.72, 25.75], [4.04, 5.82, 25.81], [1.38, 7.76, 27.65], [2.57, 1.96, 27.66], [2.54, 5.73, 27.64], [1.1, 3.87, 27.65], [3.25, 5.19, 29.77], [0.75, 14.88, 29.8], [5.41, 3.89, 29.75], [3.27, 2.6, 29.81], [0.53, 3.8, 7.11], [3.62, 5.8, 7.09], [3.58, 1.84, 7.12], [0.48, 7.72, 7.13], [1.41, 11.55, 8.31], [2.72, 13.53, 8.33], [2.72, 9.62, 8.35], [1.35, 15.47, 8.35], [4.11, 9.61, 10.23], [0.01, 11.57, 10.24], [5.47, 15.44, 10.26], [4.1, 13.53, 10.27], [1.37, 15.42, 12.17], [2.73, 9.63, 12.19], [2.74, 13.5, 12.19], [1.37, 11.59, 12.21], [4.1, 13.48, 14.1], [0.0, 15.44, 14.12], [0.0, 11.56, 14.12], [4.1, 9.64, 14.14], [1.37, 11.55, 16.04], [2.74, 13.51, 16.06], [2.74, 9.63, 16.06], [1.37, 15.46, 16.08], [4.1, 9.62, 17.98], [0.0, 11.58, 18.0], [5.47, 15.45, 18.0], [4.1, 13.54, 18.02], [1.37, 15.44, 19.92], [2.74, 9.65, 19.94], [2.74, 13.52, 19.94], [1.37, 11.61, 19.96], [4.1, 13.51, 21.86], [0.0, 15.47, 21.88], [0.0, 11.6, 21.88], [4.1, 9.68, 21.9], [1.37, 11.58, 23.8], [2.74, 13.54, 23.82], [2.74, 9.67, 23.82], [1.37, 15.5, 23.83], [4.15, 9.65, 25.7], [0.06, 11.59, 25.76], [0.02, 15.48, 25.77], [4.2, 13.55, 25.72], [1.48, 15.37, 27.63], [2.87, 9.66, 27.69], [2.95, 13.52, 27.64], [1.55, 11.65, 27.62], [4.05, 13.4, 29.76], [0.49, 7.88, 29.82], [0.75, 11.98, 29.75], [3.9, 9.86, 29.84], [0.53, 11.55, 7.11], [3.62, 13.56, 7.09], [3.58, 9.59, 7.12], [0.48, 15.48, 7.13], [1.07, 14.79, 43.31], [1.99, 0.83, 41.11], [2.91, 14.79, 39.89], [1.09, 14.79, 38.65], [2.0, 0.84, 36.45], [1.09, 14.78, 34.25], [2.86, 14.82, 33.02], [2.02, 0.91, 31.8], [1.07, 2.38, 43.31], [1.99, 3.94, 41.11], [2.91, 2.38, 39.89], [1.09, 2.39, 38.65], [2.0, 3.94, 36.45], [1.11, 2.39, 34.28], [2.93, 2.41, 33.09], [1.98, 3.94, 31.75], [3.8, 0.83, 43.31], [4.73, 2.38, 41.11], [0.17, 0.83, 39.89], [3.82, 0.83, 38.65], [4.74, 2.39, 36.45], [3.83, 0.83, 34.27], [0.22, 0.84, 33.06], [4.77, 2.4, 31.87], [1.07, 5.48, 43.31], [1.99, 7.04, 41.11], [2.91, 5.49, 39.89], [1.09, 5.49, 38.65], [2.0, 7.04, 36.45], [1.11, 5.48, 34.28], [2.94, 5.46, 33.08], [2.03, 6.97, 31.82], [3.8, 3.93, 43.31], [4.73, 5.49, 41.11], [0.17, 3.94, 39.89], [3.82, 3.94, 38.65], [4.74, 5.49, 36.45], [3.82, 3.95, 34.28], [0.18, 3.95, 33.1], [4.79, 5.51, 31.8], [1.07, 8.59, 43.31], [1.99, 10.14, 41.11], [2.91, 8.59, 39.89], [1.09, 8.59, 38.65], [2.0, 10.14, 36.45], [1.08, 8.61, 34.26], [2.86, 8.58, 33.03], [1.97, 10.12, 31.73], [3.8, 7.03, 43.31], [4.73, 8.59, 41.11], [0.17, 7.04, 39.89], [3.82, 7.04, 38.65], [4.74, 8.59, 36.45], [3.83, 7.05, 34.27], [0.22, 7.04, 33.08], [4.69, 8.56, 31.89], [1.07, 11.69, 43.31], [1.99, 13.24, 41.11], [2.91, 11.69, 39.89], [1.09, 11.69, 38.65], [2.0, 13.24, 36.45], [1.05, 11.7, 34.2], [2.85, 11.68, 32.96], [2.0, 13.27, 31.72], [3.8, 10.14, 43.31], [4.73, 11.69, 41.11], [0.17, 10.14, 39.89], [3.82, 10.14, 38.65], [4.74, 11.69, 36.45], [3.79, 10.16, 34.23], [0.15, 10.13, 32.99], [4.66, 11.66, 31.72], [3.8, 13.24, 43.31], [4.73, 14.79, 41.11], [0.17, 13.24, 39.89], [3.82, 13.24, 38.65], [4.74, 14.79, 36.45], [3.79, 13.21, 34.22], [0.15, 13.25, 32.97], [4.7, 14.83, 31.88]], "relaxed_positions_A": [[1.41, 3.8, 8.31], [2.72, 5.78, 8.33], [2.72, 1.87, 8.35], [1.35, 7.72, 8.35], [4.11, 1.85, 10.23], [0.01, 3.82, 10.24], [5.47, 7.69, 10.26], [4.1, 5.77, 10.27], [1.37, 7.66, 12.17], [2.73, 1.87, 12.19], [2.74, 5.75, 12.19], [1.37, 3.84, 12.21], [4.1, 5.72, 14.1], [0.0, 7.68, 14.12], [0.0, 3.8, 14.12], [4.1, 1.89, 14.14], [1.37, 3.79, 16.04], [2.74, 5.75, 16.06], [2.74, 1.88, 16.06], [1.37, 7.71, 16.08], [4.1, 1.86, 17.98], [0.0, 3.82, 18.0], [0.0, 7.7, 18.0], [4.1, 5.78, 18.02], [1.37, 7.69, 19.92], [2.74, 1.89, 19.94], [2.74, 5.77, 19.94], [1.37, 3.85, 19.96], [4.1, 5.76, 21.86], [0.0, 7.72, 21.88], [0.0, 3.84, 21.88], [4.1, 1.92, 21.9], [1.37, 3.83, 23.8], [2.74, 5.79, 23.82], [2.74, 1.91, 23.82], [1.37, 7.75, 23.83], [4.06, 1.88, 25.76], [5.36, 3.85, 25.69], [5.47, 7.72, 25.77], [4.05, 5.81, 25.8], [1.41, 7.79, 27.66], [2.58, 1.94, 27.65], [2.57, 5.75, 27.66], [1.12, 3.87, 27.68], [3.25, 5.16, 29.8], [0.68, 15.16, 29.88], [5.37, 3.87, 29.76], [3.26, 2.57, 29.82], [0.53, 3.8, 7.11], [3.62, 5.8, 7.09], [3.58, 1.84, 7.12], [0.48, 7.72, 7.13], [1.41, 11.55, 8.31], [2.72, 13.53, 8.33], [2.72, 9.62, 8.35], [1.35, 15.47, 8.35], [4.11, 9.61, 10.23], [0.01, 11.57, 10.24], [5.47, 15.44, 10.26], [4.1, 13.53, 10.27], [1.37, 15.42, 12.17], [2.73, 9.63, 12.19], [2.74, 13.5, 12.19], [1.37, 11.59, 12.21], [4.1, 13.48, 14.1], [0.0, 15.44, 14.12], [0.0, 11.56, 14.12], [4.1, 9.64, 14.14], [1.37, 11.55, 16.04], [2.74, 13.51, 16.06], [2.74, 9.63, 16.06], [1.37, 15.46, 16.08], [4.1, 9.62, 17.98], [0.0, 11.58, 18.0], [5.47, 15.45, 18.0], [4.1, 13.54, 18.02], [1.37, 15.44, 19.92], [2.74, 9.65, 19.94], [2.74, 13.52, 19.94], [1.37, 11.61, 19.96], [4.1, 13.51, 21.86], [0.0, 15.47, 21.88], [0.0, 11.6, 21.88], [4.1, 9.68, 21.9], [1.37, 11.58, 23.8], [2.74, 13.54, 23.82], [2.74, 9.67, 23.82], [1.37, 15.5, 23.83], [4.17, 9.65, 25.68], [0.05, 11.6, 25.76], [0.01, 15.48, 25.77], [4.17, 13.55, 25.73], [1.43, 15.36, 27.65], [2.89, 9.68, 27.66], [2.9, 13.51, 27.67], [1.52, 11.62, 27.64], [3.76, 13.36, 29.88], [0.64, 8.01, 29.88], [1.0, 11.63, 29.9], [3.73, 9.86, 29.9], [0.53, 11.55, 7.11], [3.62, 13.56, 7.09], [3.58, 9.59, 7.12], [0.48, 15.48, 7.13], [1.07, 14.72, 43.38], [1.99, 0.77, 41.18], [2.91, 14.73, 39.96], [1.09, 14.73, 38.72], [2.0, 0.77, 36.52], [1.08, 14.72, 34.33], [2.86, 14.75, 33.08], [2.0, 0.84, 31.87], [1.07, 2.32, 43.38], [1.99, 3.87, 41.18], [2.91, 2.32, 39.96], [1.09, 2.32, 38.72], [2.0, 3.87, 36.52], [1.11, 2.32, 34.34], [2.94, 2.35, 33.13], [2.02, 3.87, 31.81], [3.8, 0.77, 43.38], [4.73, 2.32, 41.18], [0.17, 0.77, 39.96], [3.82, 0.77, 38.72], [4.74, 2.32, 36.52], [3.83, 0.77, 34.34], [0.19, 0.78, 33.1], [4.75, 2.35, 31.9], [1.07, 5.42, 43.38], [1.99, 6.97, 41.18], [2.91, 5.42, 39.96], [1.09, 5.42, 38.72], [2.0, 6.97, 36.52], [1.11, 5.42, 34.35], [2.94, 5.4, 33.13], [2.0, 6.9, 31.88], [3.8, 3.87, 43.38], [4.73, 5.42, 41.18], [0.17, 3.87, 39.96], [3.82, 3.87, 38.72], [4.74, 5.42, 36.52], [3.83, 3.87, 34.36], [0.2, 3.87, 33.14], [4.75, 5.39, 31.89], [1.07, 8.52, 43.38], [1.99, 10.08, 41.18], [2.91, 8.52, 39.96], [1.09, 8.53, 38.72], [2.0, 10.08, 36.52], [1.08, 8.53, 34.33], [2.86, 8.5, 33.09], [1.96, 10.04, 31.81], [3.8, 6.97, 43.38], [4.73, 8.52, 41.18], [0.17, 6.97, 39.96], [3.82, 6.97, 38.72], [4.74, 8.53, 36.52], [3.83, 6.97, 34.34], [0.19, 6.96, 33.11], [4.67, 8.49, 31.91], [1.07, 11.62, 43.38], [1.99, 13.18, 41.18], [2.91, 11.63, 39.96], [1.09, 11.63, 38.72], [2.0, 13.18, 36.52], [1.03, 11.63, 34.29], [2.85, 11.62, 33.03], [1.97, 13.21, 31.81], [3.8, 10.07, 43.38], [4.73, 11.63, 41.18], [0.17, 10.08, 39.96], [3.82, 10.08, 38.72], [4.74, 11.63, 36.52], [3.78, 10.09, 34.3], [0.13, 10.06, 33.05], [4.68, 11.62, 31.78], [3.8, 13.17, 43.38], [4.73, 14.73, 41.18], [0.17, 13.18, 39.96], [3.82, 13.18, 38.72], [4.74, 14.73, 36.52], [3.78, 13.16, 34.3], [0.13, 13.19, 33.05], [4.67, 14.76, 31.9]], "largest_force_eV_per_A": 0.068}, "notes_on_the_results": {"warnings": ["Alone, the slab of Si₃Ge has states deep in its gap, as a face that isn't fully reconstructed does. Its bare levels, the dipole and the work may therefore be far from a real surface's, and so may the line-up where the crystals hardly bond.", "The crystals have begun to react or mix, and the values include that. These atoms have lost at least half of their shortest bonds to their own crystal, and are bonded to the other: 1 Si of Si₃Ge (from Si to Ta)."]}, "run_times": ["structure search with the learned potential PET-MAD and D3 (184 atoms): 502 s on 16 vCPUs (AMD EPYC).", "r²SCAN+rVV10 potentials and edges of a bulk crystal in our DFT code (4 atoms): 4 s on 16 vCPUs (AMD EPYC).", "HSE06 band edges of a bulk crystal in our DFT code (4 atoms): 7 s on 16 vCPUs (AMD EPYC).", "r²SCAN+rVV10 relaxation of a slab in our DFT code, 3 runs (80 to 184 atoms): 77 to 1,310 s each on 16 vCPUs (Intel Xeon).", "r²SCAN+rVV10 single point of a slab in our DFT code, 3 runs (80 to 184 atoms): 59 to 309 s each on 16 vCPUs (AMD EPYC, Intel Xeon)."]}